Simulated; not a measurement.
{"material": "F-43m YPtSb(110) on F-43m SiGe(110)", "family": "junctions of semiconductors and insulators", "design": {"substrate": "SiGe", "film": "YPtSb", "fit": 1}, "method": "One abrupt interface between two stoichiometric slabs in vacuum, at 0 K, with the film strained to the substrate. Indices are on the axes of each space group's standard setting. Each crystal was relaxed beforehand in r²SCAN+rVV10 in VASP. The learned potential PET-MAD ranked its faces and endings, and with D3 chose the arrangement, and but for magnetic metals and some other magnets set the film's thinning and inner displacements and each slab's far face, which DFT holds as they are. r²SCAN+rVV10 in our DFT code (PAW, 480 eV, dipole correction) relaxed up to 6 Å on each side of the interface, and the same atoms of each slab alone, for up to three pairs of endings. The values are those of the pair with the highest work of separation less the cost of its two cuts, which is the potential's less what the bare slabs gain in DFT. Band edges are those of the unstrained bulk crystals in HSE06, plus any spin–orbit shift from r²SCAN in VASP, lined up by the atoms' potentials in each slab's middle, and followed to the interface along any field there.", "check_against_measurements": {"summary": "The valence offsets were compared with published measurements on 103 pairs, whatever face was measured, and the conduction offsets on 40, many of them derived from measured gaps. They were 0.91 and 0.93 eV off (root mean square). Half of the valence offsets were within 0.38 eV, but 19 missed by over 1 eV, and the worst by 3.9 eV. Sorted afterwards, those with a face that is said to be made neutral by a partly filled plane, or with a warning of a field, did no better than predicting no change, and those with a gap of over 6 eV were about 1.2 eV off. The work and the dipole are unchecked. About a fifth of the library was added after this comparison: most of its magnets, ordered alloys and semimetals, every crystal of over 24 atoms, and those with Pr, Nd or a noble gas.", "properties": {"valence offset": {"bar": "missed, with a mean error in a change of 0.92 eV, against a bar of 0.35 and 1.76 for predicting no change", "least_change_taken_as_resolved": "0.95 eV"}, "conduction offset": {"bar": "missed, with a mean error in a change of 0.70 eV, against a bar of 0.35 and 1.42 for predicting no change", "least_change_taken_as_resolved": "0.95 eV"}}}, "known_limit": "Our DFT code often warns that a k-mesh, which is shifted off Γ, lacks the crystal's symmetry. For 107 bulk crystals with that warning, the HSE06 gaps were within 0.1 eV of VASP's. Its effect on the slabs is untested.", "warnings": ["Nothing tests how far the two crystals would react in time, or whether this interface could be grown. Other faces, endings or oxygen contents can give very different values."], "caution": "Some of these results are doubtful; see the notes after them.", "substrate": {"formula": "SiGe", "space_group": "F-43m", "lattice_lengths_A": [5.53, 5.53, 5.53], "face": "(110)", "cells_in_the_ending": 1, "outer_planes_before_relaxing": "SiGe, SiGe at 2.0 Å", "on_the_relaxed_bare_face": "each element's outermost atom lies at a depth of 0.0 Å for Ge and 0.8 Å for Si", "hse06_gap_eV": 1.01, "r2scan_rvv10_gap_without_spin_orbit_coupling_eV": 0.72, "spin_orbit_coupling_included": true, "bare_ionisation_energy_eV": 5.11, "bare_electron_affinity_eV": 4.1}, "film": {"formula": "YPtSb", "space_group": "F-43m", "lattice_lengths_A": [6.566, 6.566, 6.566], "face": "(110)", "cells_in_the_ending": 1, "outer_planes_before_relaxing": "YPtSb, YPtSb at 2.3 Å", "on_the_relaxed_bare_face": "each element's outermost atom lies at a depth of 0.0 Å for Sb, 0.1 Å for Y and 0.3 Å for Pt", "note": "The lattice lengths are the unstrained crystal's, and the bare levels the strained film's.", "hse06_gap_eV": 0.64, "r2scan_rvv10_gap_without_spin_orbit_coupling_eV": 0.53, "spin_orbit_coupling_included": true, "bare_ionisation_energy_eV": 3.72, "bare_electron_affinity_eV": 3.08}, "fit": "2 cells of YPtSb(110) on 3 of SiGe(110), with [001] along [1-1-2], in 64.9 Å² and 138 atoms; the film is strained by +3.2% and +3.2% in the plane and −2.4% along its normal", "values": {"valence_offset_eV": 0.3, "conduction_offset_eV": -0.07, "work_of_separation_J_per_m2": 1.83, "shortest_distance_across_A": 2.39, "interface_dipole_eV": -1.09, "alignment": "between types I and II, as the two conduction edges are nearly level"}, "standard_errors": {}, "definitions": {"valence_offset_eV": "The film's valence edge less the substrate's.", "conduction_offset_eV": "The film's conduction edge less the substrate's.", "work_of_separation_J_per_m2": "The energy to part the interface into two relaxed slabs, with the film still strained.", "shortest_distance_across_A": "The shortest distance between an atom of the substrate and one of the film.", "interface_dipole_eV": "How far joining raises the film's levels against the substrate's, from where a common vacuum level puts them."}, "search": ["the learned potential PET-MAD, with D3's dispersion, relaxed 32 placings, and has a work of separation of 1.90 J/m² for this one", "SiGe ends, before relaxing and in one cell of its face, in SiGe, SiGe at 2.0 Å", "YPtSb ends, before relaxing and in one cell of its face, in YPtSb, YPtSb at 2.3 Å", "the far face of SiGe, away from the interface, is capped with hydrogen, which the count of atoms includes"], "other_endings": [], "bonding": "shortest distance across 2.39 Å (Pt–Si, the film's atom first); contacts within 1.17 times their covalent radii and 0.7 Å of both atoms' shortest: Pt–Si 3.1 per nm² at 2.39–2.66 Å, Pt–Ge 1.5 per nm² at 2.65 Å, Sb–Ge 1.5 per nm² at 2.70 Å, Sb–Si 1.5 per nm² at 2.71 Å, Y–Ge 4.6 per nm² at 2.83–3.27 Å, Y–Si 3.1 per nm² at 2.84–2.90 Å", "structure": {"cell_A": [[3.911, 5.53, 0.0], [-7.821, 5.53, 0.0], [0.0, 0.0, 60.48]], "symbols": "Ge Si Ge Si Ge Si Ge Si Ge Si Ge Si Ge Si Ge Si Ge Si Ge Si Ge Si Ge Si H H Ge Si Ge Si Ge Si Ge Si Ge Si Ge Si Ge Si Ge Si Ge Si Ge Si Ge Si Ge Si H H Ge Si Ge Si Ge Si Ge Si Ge Si Ge Si Ge Si Ge Si Ge Si Ge Si Ge Si Ge Si H H Y Pt Sb Y Pt Sb Y Pt Sb Y Pt Sb Y Pt Sb Y Pt Sb Y Pt Sb Y Pt Sb Y Pt Sb Y Pt Sb Y Pt Sb Y Pt Sb Y Pt Sb Y Pt Sb Y Pt Sb Y Pt Sb Y Pt Sb Y Pt Sb Y Pt Sb Y Pt Sb", "substrate_atoms": 78, "positions_from_the_learned_potential_A": [[-1.95, 8.28, 8.79], [0.01, 6.93, 8.78], [-3.9, 5.53, 10.71], [-5.86, 4.15, 10.71], [-1.95, 8.3, 12.67], [-3.91, 6.91, 12.67], [-3.91, 5.53, 14.62], [-1.96, 9.68, 14.62], [-1.96, 8.3, 16.58], [-3.91, 6.91, 16.58], [-3.91, 11.06, 18.53], [-1.96, 9.68, 18.53], [-1.96, 8.3, 20.49], [-3.91, 6.91, 20.49], [-3.91, 5.53, 22.44], [-1.96, 9.68, 22.44], [-1.96, 8.3, 24.4], [-3.91, 6.91, 24.4], [-3.92, 5.54, 26.37], [-1.96, 9.67, 26.38], [-1.95, 8.25, 28.33], [-3.91, 6.88, 28.36], [-3.99, 5.71, 30.45], [-1.88, 9.57, 30.34], [-1.95, 9.17, 7.54], [0.01, 6.05, 7.57], [-5.86, 8.28, 8.79], [-3.9, 6.93, 8.78], [-7.81, 5.53, 10.71], [1.96, 4.15, 10.71], [-5.86, 8.3, 12.67], [0.0, 1.38, 12.67], [0.0, 0.0, 14.62], [1.96, 4.15, 14.62], [1.96, 2.77, 16.58], [0.0, 1.38, 16.58], [-0.0, 5.53, 18.53], [1.96, 4.15, 18.53], [-5.87, 8.3, 20.49], [-0.0, 1.38, 20.49], [0.0, 0.0, 22.44], [1.96, 4.15, 22.44], [-5.87, 8.3, 24.4], [-0.0, 1.38, 24.4], [0.01, 0.02, 26.37], [1.97, 4.16, 26.33], [-5.81, 8.32, 28.27], [0.03, 1.48, 28.29], [-3.8, 10.97, 30.03], [2.0, 4.17, 30.24], [1.96, 3.64, 7.54], [-3.9, 6.05, 7.57], [-1.95, 2.75, 8.79], [0.01, 1.4, 8.78], [0.01, 5.53, 10.71], [-1.95, 4.15, 10.71], [-1.95, 2.77, 12.67], [0.0, 6.91, 12.67], [-0.0, 5.53, 14.62], [-1.96, 4.15, 14.62], [-1.96, 2.77, 16.58], [-0.0, 6.91, 16.58], [-3.91, 5.53, 18.53], [-1.96, 4.15, 18.53], [-1.96, 2.77, 20.49], [0.0, 6.91, 20.49], [-0.0, 5.53, 22.44], [-1.96, 4.15, 22.44], [-1.96, 2.77, 24.4], [0.0, 6.91, 24.4], [-0.0, 5.5, 26.33], [-1.98, 4.14, 26.37], [-2.02, 2.72, 28.32], [-0.05, 6.85, 28.3], [0.01, 5.39, 30.18], [-2.18, 4.1, 30.28], [-1.95, 3.64, 7.54], [0.01, 0.52, 7.57], [-1.29, 1.58, 52.82], [-6.2, 7.07, 52.64], [0.61, 4.27, 52.94], [-5.2, 8.51, 50.61], [1.62, 5.71, 50.63], [-7.21, 5.65, 50.59], [-1.3, 1.56, 48.35], [-6.22, 7.06, 48.35], [0.62, 4.29, 48.35], [-5.21, 8.48, 46.08], [1.6, 5.67, 46.08], [-7.2, 5.68, 46.08], [-1.3, 1.56, 43.82], [-6.22, 7.06, 43.82], [0.62, 4.29, 43.82], [-5.21, 8.48, 41.55], [1.6, 5.67, 41.55], [-7.2, 5.68, 41.55], [-1.3, 1.56, 39.29], [-6.22, 7.06, 39.29], [0.62, 4.29, 39.29], [-5.21, 8.48, 37.02], [1.6, 5.67, 37.02], [-7.2, 5.68, 37.02], [-1.35, 1.54, 34.79], [-6.24, 7.1, 34.77], [0.61, 4.27, 34.69], [-5.01, 8.11, 32.42], [1.39, 5.58, 32.42], [-7.42, 5.62, 32.7], [-5.2, 4.35, 52.82], [-2.29, 4.3, 52.64], [-3.3, 7.04, 52.94], [-1.28, 5.74, 50.61], [-2.29, 8.47, 50.63], [-3.3, 2.89, 50.59], [-5.21, 4.33, 48.35], [-2.31, 4.29, 48.35], [-3.29, 7.06, 48.35], [-1.3, 5.71, 46.08], [-2.31, 8.44, 46.08], [-3.29, 2.91, 46.08], [-5.21, 4.33, 43.82], [-2.31, 4.29, 43.82], [-3.29, 7.06, 43.82], [-1.3, 5.71, 41.55], [-2.31, 8.44, 41.55], [-3.29, 2.91, 41.55], [-5.21, 4.33, 39.29], [-2.31, 4.29, 39.29], [-3.29, 7.06, 39.29], [-1.3, 5.71, 37.02], [-2.31, 8.44, 37.02], [-3.29, 2.91, 37.02], [-5.16, 4.38, 34.79], [-2.29, 4.25, 34.75], [-3.25, 7.1, 34.82], [-1.52, 5.86, 32.54], [-2.19, 8.62, 32.5], [-3.16, 2.79, 32.49]], "relaxed_positions_A": [[-1.95, 8.28, 8.79], [0.01, 6.93, 8.78], [-3.9, 5.53, 10.71], [-5.86, 4.15, 10.71], [-1.95, 8.3, 12.67], [-3.91, 6.91, 12.67], [-3.91, 5.53, 14.62], [-1.96, 9.68, 14.62], [-1.96, 8.3, 16.58], [-3.91, 6.91, 16.58], [-3.91, 11.06, 18.53], [-1.96, 9.68, 18.53], [-1.96, 8.3, 20.49], [-3.91, 6.91, 20.49], [-3.91, 5.53, 22.44], [-1.96, 9.68, 22.44], [-1.96, 8.3, 24.4], [-3.91, 6.91, 24.4], [-3.92, 5.53, 26.37], [-1.96, 9.67, 26.37], [-1.96, 8.24, 28.3], [-3.91, 6.85, 28.37], [-4.05, 5.68, 30.48], [-1.9, 9.48, 30.33], [-1.95, 9.17, 7.54], [0.01, 6.05, 7.57], [-5.86, 8.28, 8.79], [-3.9, 6.93, 8.78], [-7.81, 5.53, 10.71], [1.96, 4.15, 10.71], [-5.86, 8.3, 12.67], [0.0, 1.38, 12.67], [0.0, 0.0, 14.62], [1.96, 4.15, 14.62], [1.96, 2.77, 16.58], [0.0, 1.38, 16.58], [0.0, 5.53, 18.53], [1.96, 4.15, 18.53], [-5.87, 8.3, 20.49], [0.0, 1.38, 20.49], [0.0, 0.0, 22.44], [1.96, 4.15, 22.44], [-5.87, 8.3, 24.4], [0.0, 1.38, 24.4], [0.02, 0.03, 26.36], [1.98, 4.17, 26.35], [-5.8, 8.31, 28.28], [0.04, 1.5, 28.28], [-3.74, 10.97, 29.99], [2.02, 4.26, 30.21], [1.96, 3.64, 7.54], [-3.9, 6.05, 7.57], [-1.95, 2.75, 8.79], [0.01, 1.4, 8.78], [0.01, 5.53, 10.71], [-1.95, 4.15, 10.71], [-1.95, 2.77, 12.67], [0.0, 6.91, 12.67], [0.0, 5.53, 14.62], [-1.96, 4.15, 14.62], [-1.96, 2.77, 16.58], [0.0, 6.91, 16.58], [-3.91, 5.53, 18.53], [-1.96, 4.15, 18.53], [-1.96, 2.77, 20.49], [0.0, 6.91, 20.49], [0.0, 5.53, 22.44], [-1.96, 4.15, 22.44], [-1.96, 2.77, 24.4], [0.0, 6.91, 24.4], [0.01, 5.5, 26.34], [-1.97, 4.15, 26.35], [-1.99, 2.76, 28.32], [-0.03, 6.89, 28.27], [0.03, 5.46, 30.17], [-2.19, 4.12, 30.29], [-1.95, 3.64, 7.54], [0.01, 0.52, 7.57], [-1.29, 1.57, 52.81], [-6.21, 7.06, 52.63], [0.61, 4.26, 52.92], [-5.2, 8.5, 50.6], [1.62, 5.7, 50.61], [-7.22, 5.65, 50.58], [-1.31, 1.56, 48.33], [-6.22, 7.05, 48.34], [0.62, 4.29, 48.33], [-5.22, 8.47, 46.07], [1.6, 5.67, 46.07], [-7.2, 5.67, 46.07], [-1.31, 1.56, 43.8], [-6.22, 7.05, 43.8], [0.62, 4.29, 43.8], [-5.22, 8.47, 41.54], [1.6, 5.67, 41.54], [-7.2, 5.67, 41.54], [-1.31, 1.56, 39.27], [-6.22, 7.05, 39.27], [0.62, 4.29, 39.27], [-5.22, 8.47, 37.01], [1.6, 5.67, 37.01], [-7.2, 5.67, 37.01], [-1.34, 1.55, 34.79], [-6.2, 7.06, 34.77], [0.62, 4.26, 34.67], [-5.08, 8.03, 32.32], [1.43, 5.62, 32.42], [-7.46, 5.64, 32.68], [-5.2, 4.34, 52.81], [-2.3, 4.29, 52.63], [-3.31, 7.03, 52.92], [-1.29, 5.73, 50.6], [-2.29, 8.47, 50.61], [-3.31, 2.88, 50.58], [-5.22, 4.32, 48.33], [-2.31, 4.28, 48.34], [-3.29, 7.05, 48.33], [-1.31, 5.71, 46.07], [-2.31, 8.43, 46.07], [-3.29, 2.9, 46.07], [-5.22, 4.32, 43.8], [-2.31, 4.28, 43.8], [-3.29, 7.05, 43.8], [-1.31, 5.71, 41.54], [-2.31, 8.43, 41.54], [-3.29, 2.9, 41.54], [-5.22, 4.32, 39.27], [-2.31, 4.28, 39.27], [-3.29, 7.05, 39.27], [-1.31, 5.71, 37.01], [-2.31, 8.43, 37.01], [-3.29, 2.9, 37.01], [-5.2, 4.32, 34.7], [-2.33, 4.27, 34.75], [-3.29, 7.08, 34.8], [-1.5, 5.83, 32.52], [-2.33, 8.5, 32.46], [-3.1, 2.76, 32.45]], "largest_force_eV_per_A": 0.056}, "notes_on_the_results": {"warnings": ["Alone, the slab of SiGe has states deep in its gap, as a face that isn't fully reconstructed does. Its bare levels, the dipole and the work may therefore be far from a real surface's, and so may the line-up where the crystals hardly bond.", "In the slab of YPtSb, the elements' potentials have shifted from the bulk's by amounts that differ by 0.29 eV, and their mean places its edges."]}, "run_times": ["structure search with the learned potential PET-MAD and D3 (138 atoms): 275 s on 16 vCPUs (AMD EPYC).", "r²SCAN+rVV10 potentials and edges of a bulk crystal in our DFT code, 2 runs (2 to 3 atoms): 3 to 6 s each on 16 vCPUs (AMD EPYC).", "HSE06 band edges of a bulk crystal in our DFT code, 2 runs (2 to 3 atoms): 4 to 9 s each on 16 vCPUs (AMD EPYC).", "r²SCAN+rVV10 relaxation of a slab in our DFT code, 3 runs (60 to 138 atoms): 75 to 576 s each on 16 vCPUs (AMD EPYC, Intel Xeon).", "r²SCAN+rVV10 single point of a slab in our DFT code, 3 runs (60 to 138 atoms): 45 to 268 s each on 16 vCPUs (AMD EPYC, Intel Xeon)."]}